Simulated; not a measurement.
{"material": "P4₂/mnm IrO₂(110) on Fd-3m Ge(100)", "family": "metals on semiconductors and insulators", "design": {"substrate": "Ge", "film": "IrO2", "fit": 1}, "method": "One abrupt interface between two stoichiometric slabs in vacuum, at 0 K, with the film strained to the substrate. Indices are on the axes of each space group's standard setting. Each crystal was relaxed beforehand in r²SCAN+rVV10 in VASP. The learned potential PET-MAD ranked its faces and endings, and with D3 chose the arrangement, and but for magnetic metals and some other magnets set the film's thinning and inner displacements and each slab's far face, which DFT holds as they are. r²SCAN+rVV10 in our DFT code (PAW, 480 eV, dipole correction) relaxed up to 6 Å on each side of the interface, and the same atoms of each slab alone, for up to three pairs of endings. The values are those of the pair with the highest work of separation less the cost of its two cuts, which is the potential's less what the bare slabs gain in DFT. Band edges are those of the unstrained bulk crystals in HSE06, plus any spin–orbit shift from r²SCAN in VASP, lined up by the atoms' potentials in each slab's middle, and followed to the interface along any field there.", "check_against_measurements": {"summary": "The barriers were compared with published measurements on 249 pairs, whatever face was measured and with a pair's two barriers related by its measured gap, and were 0.45 eV off for electrons and 0.53 for holes (root mean square), with the largest misses on wide gaps. Their differences between two substrates under one metal beat predicting none, though for electrons only narrowly without the gaps of over 5 eV, but those between two metals on one substrate didn't: they were 0.44 eV off against 0.38, though 70% of those measured at 0.2 eV or more had the right sign. The works were compared with those of 62 pairs, mostly from liquid drops on ceramics or glass and then raised by 28% (the median by which the solid metals' calculated surface energies exceed their liquids' measured surface tensions), and were 0.76 J/m² too high on average, most of all on nitrides, SiC and diamond, and their differences were worse than predicting none (1.04 against 0.54 J/m²). The dipole is unchecked. Where two metals' barriers were calculated to differ by 0.65 eV or more, the measured difference was typically a third of that, so a ranking of metals is the calculation's, and may not hold in real contacts. The 25 electron barriers that were calculated at 0.6 eV or less, with 1.5 eV or more for holes, were 0.5 eV too low on average. About a fifth of the library was added after this comparison: most of its magnets, ordered alloys and semimetals, every crystal of over 24 atoms, and those with Pr, Nd or a noble gas. Eleven electron barriers with those metals, seven of them Cr's, were then 0.77 eV off, or 0.43 without Cr on BN, which was 2.2 eV too low. Three more were stopped unfinished.", "properties": {"electron barrier": {"bar": "missed, with an error in a change of substrate of 0.63 eV, against a bar of 0.40 and 1.31 for predicting no change", "least_change_taken_as_resolved": "0.65 eV"}, "hole barrier": {"bar": "missed, with an error in a change of substrate of 0.80 eV, against a bar of 0.40 and 1.71 for predicting no change", "least_change_taken_as_resolved": "0.8 eV"}}, "failed": {"a barrier's change between two metals on one substrate": "an error of 0.44 eV, against a bar of 0.40 and 0.38 for predicting no change", "work of separation": "an error in a change of 1.04 J/m², against a bar of 0.45 and 0.54 for predicting no change"}}, "known_limit": "Against measurements of liquid metals on crystals with a gap, this method's works of separation did worse than predicting no change. They are those of ideal, clean faces, and can be many times the measured ones, above all on diamond, SiC and nitrides. Our DFT code often warns that a k-mesh, which is shifted off Γ, lacks the crystal's symmetry. For 107 bulk crystals with that warning, the HSE06 gaps were within 0.1 eV of VASP's. Its effect on the slabs is untested.", "warnings": ["Nothing tests how far the two crystals would react in time, or whether this interface could be grown. Other faces, endings or oxygen contents can give very different values."], "caution": "Some of these results are doubtful; see the notes after them.", "substrate": {"formula": "Ge", "space_group": "Fd-3m", "lattice_lengths_A": [5.658, 5.658, 5.658], "face": "(100)", "cells_in_the_ending": 1, "outer_planes_before_relaxing": "Ge, Ge at 1.4 Å, Ge at 2.8 Å", "hse06_gap_eV": 0.67, "r2scan_rvv10_gap_without_spin_orbit_coupling_eV": 0.44, "spin_orbit_coupling_included": true, "bare_ionisation_energy_eV": 4.46, "bare_electron_affinity_eV": 3.79}, "film": {"formula": "IrO2", "space_group": "P4_2/mnm", "lattice_lengths_A": [4.47, 4.47, 3.159], "face": "(110)", "cells_in_the_ending": 1, "outer_planes_before_relaxing": "O, Ir₂O₂ at 1.2 Å, O at 2.4 Å", "on_the_relaxed_bare_face": "each element's outermost atom lies at a depth of 0.0 Å for O and 1.2 Å for Ir", "note": "The lattice lengths are the unstrained crystal's, and the bare levels the strained film's.", "bare_work_function_eV": 6.03}, "fit": "4 cells of IrO₂(110) on 5 of Ge(100), with [1-1-2] along [01-3], in 80.0 Å² and 186 atoms; the film is strained by +0.1% and +0.1% in the plane and +0.1% along its normal", "values": {"electron_barrier_eV": 0.64, "hole_barrier_eV": 0.03, "work_of_separation_J_per_m2": 2.38, "shortest_distance_across_A": 1.81, "interface_dipole_eV": 1.6}, "standard_errors": {"electron_barrier_eV": 0.2, "hole_barrier_eV": 0.2, "interface_dipole_eV": 0.2}, "definitions": {"electron_barrier_eV": "The substrate's conduction edge less the Fermi level.", "hole_barrier_eV": "The Fermi level less the substrate's valence edge.", "work_of_separation_J_per_m2": "The energy to part the interface into two relaxed slabs, with the film still strained.", "shortest_distance_across_A": "The shortest distance between an atom of the substrate and one of the film.", "interface_dipole_eV": "How far joining raises the film's levels against the substrate's, from where a common vacuum level puts them.", "standard_errors": "Rough allowances for tied endings, a field in a slab, charge in r²SCAN's bands or a semimetal's gap on the k-mesh. They aren't statistical, and leave out the method's own error."}, "search": ["the learned potential PET-MAD, with D3's dispersion, relaxed 32 placings, and has a work of separation of 2.29 J/m² for this one", "Ge ends, before relaxing and in one cell of its face, in Ge, Ge at 1.4 Å, Ge at 2.8 Å", "IrO₂ ends, before relaxing and in one cell of its face, in O, Ir₂O₂ at 1.2 Å, O at 2.4 Å", "the far face of Ge, away from the interface, is capped with hydrogen, which the count of atoms includes"], "other_endings": [], "bonding": "shortest distance across 1.81 Å (O–Ge, the film's atom first); contacts within 1.17 times their covalent radii and 0.7 Å of both atoms' shortest: O–Ge 3.7 per nm² at 1.81–1.86 Å, Ir–Ge 2.5 per nm² at 2.35–2.43 Å", "structure": {"cell_A": [[4.001, 8.002, 0.0], [-8.002, 4.001, 0.0], [0.0, 0.0, 50.4]], "symbols": "Ge Ge Ge Ge Ge Ge Ge Ge Ge Ge Ge Ge Ge Ge Ge Ge H H Ge Ge Ge Ge Ge Ge Ge Ge Ge Ge Ge Ge Ge Ge Ge Ge H H Ge Ge Ge Ge Ge Ge Ge Ge Ge Ge Ge Ge Ge Ge Ge Ge H H Ge Ge Ge Ge Ge Ge Ge Ge Ge Ge Ge Ge Ge Ge Ge Ge H H Ge Ge Ge Ge Ge Ge Ge Ge Ge Ge Ge Ge Ge Ge Ge Ge H H O Ir Ir O O O O Ir Ir O O O O Ir Ir O O O O Ir Ir O O O O Ir Ir O O O O Ir Ir O O O O Ir Ir O O O O Ir Ir O O O O Ir Ir O O O O Ir Ir O O O O Ir Ir O O O O Ir Ir O O O O Ir Ir O O O O Ir Ir O O O O Ir Ir O O O O Ir Ir O O O", "substrate_atoms": 90, "positions_from_the_learned_potential_A": [[-4.0, 6.01, 8.55], [-4.0, 4.01, 9.92], [-2.0, 4.01, 11.33], [-2.0, 6.01, 12.75], [-4.0, 6.0, 14.17], [-4.0, 8.0, 15.58], [-2.0, 8.0, 17.0], [-2.0, 6.0, 18.41], [-4.0, 6.0, 19.83], [-4.0, 4.0, 21.24], [-2.0, 4.0, 22.66], [-2.0, 6.0, 24.07], [-4.04, 6.08, 25.52], [-4.13, 3.94, 26.74], [-2.15, 3.94, 28.09], [-2.68, 5.96, 29.21], [-2.81, 6.02, 7.6], [-5.19, 6.01, 7.61], [-4.0, 10.01, 8.55], [-4.0, 8.01, 9.92], [-2.0, 8.01, 11.33], [-2.0, 10.01, 12.75], [-4.0, 10.0, 14.17], [-4.0, 12.0, 15.58], [-6.0, 4.0, 17.0], [-2.0, 10.0, 18.41], [-4.0, 10.0, 19.83], [-4.0, 8.0, 21.24], [-2.0, 8.0, 22.66], [-2.0, 10.0, 24.07], [-4.02, 10.06, 25.51], [-4.08, 8.14, 27.02], [-1.9, 7.96, 28.14], [-1.52, 9.72, 29.78], [-2.81, 10.02, 7.6], [2.81, 6.01, 7.61], [0.01, 2.01, 8.55], [0.0, 0.01, 9.92], [-6.0, 4.01, 11.33], [-6.0, 6.01, 12.75], [-0.0, 2.0, 14.17], [-0.0, 4.0, 15.58], [-6.0, 8.0, 17.0], [-6.0, 6.0, 18.41], [0.0, 2.0, 19.83], [0.0, 0.0, 21.24], [-6.0, 4.0, 22.66], [-6.0, 6.0, 24.07], [0.04, 2.01, 25.54], [-7.96, 4.02, 26.99], [-5.95, 3.83, 28.4], [-5.12, 5.7, 29.73], [-6.81, 6.02, 7.6], [-1.19, 2.01, 7.61], [0.01, 6.01, 8.55], [0.0, 4.01, 9.92], [-6.0, 8.01, 11.33], [2.0, 6.01, 12.75], [-0.0, 6.0, 14.17], [-0.0, 8.0, 15.58], [2.0, 8.0, 17.0], [2.0, 6.0, 18.41], [0.0, 6.0, 19.83], [-0.0, 4.0, 21.24], [-6.0, 8.0, 22.66], [2.0, 6.0, 24.07], [0.03, 5.89, 25.51], [0.08, 3.94, 27.09], [-5.98, 8.04, 28.77], [1.55, 6.39, 29.79], [1.19, 6.02, 7.6], [-1.19, 6.01, 7.61], [-4.0, 2.01, 8.55], [0.0, 8.01, 9.92], [2.0, 8.01, 11.33], [-2.0, 2.0, 12.75], [-0.0, 10.0, 14.17], [-4.0, 4.0, 15.58], [-2.0, 4.0, 17.0], [-2.0, 2.0, 18.41], [-4.0, 2.0, 19.83], [-0.0, 8.0, 21.24], [2.0, 8.0, 22.66], [-2.0, 2.0, 24.07], [-0.01, 9.95, 25.39], [0.09, 7.96, 26.79], [2.01, 8.2, 28.33], [-2.49, 2.22, 29.77], [-2.81, 2.02, 7.6], [-1.19, 10.01, 7.61], [-5.97, 7.95, 42.8], [-2.97, 8.95, 41.57], [-5.47, 6.45, 41.65], [-3.61, 7.07, 41.69], [-1.33, 7.83, 41.69], [-5.97, 7.95, 40.4], [-3.01, 8.94, 39.65], [-5.99, 7.94, 38.46], [-2.49, 7.44, 38.45], [-0.64, 8.06, 38.47], [-4.34, 6.83, 38.45], [-2.98, 8.94, 37.23], [-5.99, 7.94, 36.49], [-2.98, 8.94, 35.28], [-5.48, 6.43, 35.28], [-3.63, 7.05, 35.26], [-1.34, 7.82, 35.27], [-5.99, 7.94, 34.09], [-2.93, 8.97, 33.33], [-5.98, 7.93, 32.17], [-2.45, 7.48, 32.11], [-0.6, 8.03, 31.92], [-4.32, 6.87, 32.16], [-2.93, 9.07, 30.81], [-4.97, 4.95, 42.8], [-1.97, 5.95, 41.57], [-4.47, 3.45, 41.65], [-2.61, 4.07, 41.69], [-0.33, 4.83, 41.69], [-4.97, 4.95, 40.4], [-2.01, 5.93, 39.65], [-4.99, 4.94, 38.46], [-1.49, 4.44, 38.45], [0.36, 5.06, 38.47], [-3.34, 3.82, 38.45], [-1.98, 5.94, 37.23], [-4.99, 4.94, 36.49], [-1.98, 5.94, 35.27], [-4.48, 3.43, 35.26], [-2.63, 4.05, 35.26], [-0.34, 4.83, 35.27], [-4.98, 4.92, 34.07], [-1.97, 5.94, 33.3], [-4.99, 5.01, 32.02], [-1.49, 4.42, 32.09], [0.37, 5.01, 32.1], [-3.35, 3.87, 31.92], [-1.92, 5.97, 30.85], [0.03, 9.95, 42.8], [-0.97, 2.95, 41.57], [0.53, 8.45, 41.65], [-1.61, 1.07, 41.69], [0.67, 1.83, 41.69], [0.03, 9.95, 40.4], [-1.01, 2.93, 39.65], [0.01, 9.94, 38.46], [-0.48, 1.44, 38.45], [-6.64, 6.06, 38.47], [1.67, 8.83, 38.45], [-0.98, 2.94, 37.23], [0.02, 9.94, 36.49], [-0.99, 2.94, 35.27], [0.51, 8.45, 35.25], [-1.64, 1.06, 35.27], [0.67, 1.82, 35.28], [0.0, 9.94, 33.99], [-1.01, 2.93, 33.31], [0.02, 9.95, 31.83], [-0.48, 1.4, 32.11], [-6.65, 6.07, 32.13], [1.67, 8.77, 31.99], [-1.06, 2.82, 30.79], [1.03, 6.95, 42.8], [-3.97, 11.95, 41.57], [1.53, 5.45, 41.65], [-4.61, 10.07, 41.69], [-2.33, 10.83, 41.69], [1.03, 6.95, 40.4], [-4.01, 11.94, 39.65], [1.02, 6.94, 38.46], [-3.49, 10.44, 38.45], [-5.64, 3.06, 38.47], [2.67, 5.83, 38.45], [-3.98, 11.94, 37.23], [1.02, 6.94, 36.49], [-3.99, 11.95, 35.29], [1.51, 5.45, 35.28], [-4.64, 10.06, 35.27], [-2.34, 10.82, 35.28], [0.99, 6.95, 34.06], [-3.98, 11.95, 33.36], [1.03, 6.88, 32.01], [-3.48, 10.48, 32.13], [-5.64, 3.13, 31.95], [2.69, 5.8, 32.19], [-4.03, 11.9, 30.88]], "relaxed_positions_A": [[-4.0, 6.01, 8.55], [-4.0, 4.01, 9.92], [-2.0, 4.01, 11.33], [-2.0, 6.01, 12.75], [-4.0, 6.0, 14.17], [-4.0, 8.0, 15.58], [-2.0, 8.0, 17.0], [-2.0, 6.0, 18.41], [-4.0, 6.0, 19.83], [-4.0, 4.0, 21.24], [-2.0, 4.0, 22.66], [-2.0, 6.0, 24.07], [-4.04, 6.07, 25.53], [-4.12, 3.93, 26.74], [-2.14, 3.95, 28.11], [-2.69, 5.98, 29.21], [-2.81, 6.02, 7.6], [-5.19, 6.01, 7.61], [-4.0, 10.01, 8.55], [-4.0, 8.01, 9.92], [-2.0, 8.01, 11.33], [-2.0, 10.01, 12.75], [-4.0, 10.0, 14.17], [-4.0, 12.0, 15.58], [-6.0, 4.0, 17.0], [-2.0, 10.0, 18.41], [-4.0, 10.0, 19.83], [-4.0, 8.0, 21.24], [-2.0, 8.0, 22.66], [-2.0, 10.0, 24.07], [-4.03, 10.04, 25.5], [-4.08, 8.13, 27.01], [-1.9, 7.98, 28.14], [-1.55, 9.75, 29.78], [-2.81, 10.02, 7.6], [2.81, 6.01, 7.61], [0.01, 2.01, 8.55], [0.0, 0.01, 9.92], [-6.0, 4.01, 11.33], [-6.0, 6.01, 12.75], [0.0, 2.0, 14.17], [0.0, 4.0, 15.58], [-6.0, 8.0, 17.0], [-6.0, 6.0, 18.41], [0.0, 2.0, 19.83], [0.0, 0.0, 21.24], [-6.0, 4.0, 22.66], [-6.0, 6.0, 24.07], [0.04, 2.02, 25.53], [-7.95, 4.03, 26.96], [-5.96, 3.84, 28.39], [-5.12, 5.72, 29.65], [-6.81, 6.02, 7.6], [-1.19, 2.01, 7.61], [0.01, 6.01, 8.55], [0.0, 4.01, 9.92], [-6.0, 8.01, 11.33], [2.0, 6.01, 12.75], [0.0, 6.0, 14.17], [0.0, 8.0, 15.58], [2.0, 8.0, 17.0], [2.0, 6.0, 18.41], [0.0, 6.0, 19.83], [0.0, 4.0, 21.24], [-6.0, 8.0, 22.66], [2.0, 6.0, 24.07], [0.04, 5.91, 25.52], [0.1, 3.95, 27.09], [-5.95, 8.03, 28.77], [1.59, 6.39, 29.74], [1.19, 6.02, 7.6], [-1.19, 6.01, 7.61], [-4.0, 2.01, 8.55], [0.0, 8.01, 9.92], [2.0, 8.01, 11.33], [-2.0, 2.0, 12.75], [0.0, 10.0, 14.17], [-4.0, 4.0, 15.58], [-2.0, 4.0, 17.0], [-2.0, 2.0, 18.41], [-4.0, 2.0, 19.83], [0.0, 8.0, 21.24], [2.0, 8.0, 22.66], [-2.0, 2.0, 24.07], [-0.0, 9.96, 25.39], [0.09, 7.98, 26.78], [2.02, 8.23, 28.31], [-2.47, 2.21, 29.77], [-2.81, 2.02, 7.6], [-1.19, 10.01, 7.61], [-5.97, 7.95, 42.75], [-2.97, 8.96, 41.52], [-5.47, 6.46, 41.61], [-3.61, 7.07, 41.65], [-1.33, 7.84, 41.64], [-5.97, 7.95, 40.35], [-3.01, 8.94, 39.6], [-5.99, 7.95, 38.41], [-2.49, 7.44, 38.41], [-0.64, 8.06, 38.42], [-4.34, 6.83, 38.4], [-2.99, 8.95, 37.19], [-5.99, 7.94, 36.44], [-2.98, 8.94, 35.24], [-5.48, 6.43, 35.24], [-3.64, 7.06, 35.23], [-1.34, 7.83, 35.23], [-5.99, 7.94, 34.05], [-2.94, 8.97, 33.3], [-6.0, 7.93, 32.13], [-2.46, 7.47, 32.09], [-0.62, 8.04, 31.93], [-4.32, 6.88, 32.12], [-2.95, 9.06, 30.81], [-4.97, 4.95, 42.75], [-1.97, 5.96, 41.52], [-4.47, 3.46, 41.61], [-2.61, 4.07, 41.65], [-0.33, 4.83, 41.64], [-4.97, 4.95, 40.35], [-2.01, 5.94, 39.6], [-4.99, 4.95, 38.41], [-1.49, 4.44, 38.41], [0.36, 5.06, 38.42], [-3.34, 3.83, 38.4], [-1.99, 5.94, 37.19], [-4.99, 4.94, 36.44], [-1.99, 5.94, 35.23], [-4.49, 3.44, 35.22], [-2.64, 4.06, 35.22], [-0.34, 4.83, 35.23], [-4.99, 4.92, 34.05], [-1.98, 5.94, 33.27], [-5.0, 5.02, 31.97], [-1.5, 4.42, 32.07], [0.35, 5.0, 32.06], [-3.36, 3.87, 31.93], [-1.91, 5.98, 30.84], [0.03, 9.96, 42.75], [-0.97, 2.96, 41.52], [0.53, 8.46, 41.61], [-1.61, 1.07, 41.65], [0.67, 1.83, 41.64], [0.03, 9.95, 40.35], [-1.01, 2.94, 39.6], [0.01, 9.95, 38.41], [-0.49, 1.44, 38.41], [-6.64, 6.06, 38.42], [1.66, 8.83, 38.4], [-0.99, 2.94, 37.19], [0.01, 9.94, 36.44], [-0.99, 2.95, 35.23], [0.51, 8.45, 35.21], [-1.64, 1.06, 35.24], [0.66, 1.83, 35.24], [0.0, 9.95, 33.95], [-1.02, 2.93, 33.28], [0.01, 9.95, 31.82], [-0.49, 1.39, 32.1], [-6.67, 6.07, 32.11], [1.66, 8.78, 32.01], [-1.05, 2.83, 30.79], [1.03, 6.95, 42.75], [-3.97, 11.96, 41.52], [1.53, 5.46, 41.61], [-4.61, 10.07, 41.65], [-2.33, 10.84, 41.64], [1.03, 6.95, 40.35], [-4.01, 11.94, 39.6], [1.01, 6.95, 38.41], [-3.49, 10.44, 38.41], [-5.64, 3.06, 38.42], [2.66, 5.83, 38.4], [-3.99, 11.95, 37.19], [1.01, 6.94, 36.44], [-3.99, 11.95, 35.25], [1.51, 5.46, 35.24], [-4.64, 10.06, 35.24], [-2.34, 10.83, 35.25], [0.99, 6.95, 34.03], [-3.99, 11.95, 33.33], [1.01, 6.88, 31.97], [-3.5, 10.48, 32.12], [-5.66, 3.13, 31.96], [2.69, 5.79, 32.14], [-4.04, 11.91, 30.87]], "largest_force_eV_per_A": 0.033}, "notes_on_the_results": {"warnings": ["The Fermi level has reached r²SCAN's own valence band, whose carriers hold it back, so the barriers are less sure. The edges are read just behind the relaxed atoms.", "Alone, the slab of Ge has rearranged, moving an atom of Ge by 1.2 Å. Its bare levels are that slab's, and the work is measured against it."]}, "run_times": ["structure search with the learned potential PET-MAD and D3 (186 atoms): 284 s on 16 vCPUs (Intel Xeon).", "r²SCAN+rVV10 potentials and edges of a bulk crystal in our DFT code (2 atoms): 3 s on 16 vCPUs (AMD EPYC).", "HSE06 band edges of a bulk crystal in our DFT code (2 atoms): 4 s on 16 vCPUs (AMD EPYC).", "r²SCAN+rVV10 relaxation of a slab in our DFT code, 3 runs (90 to 186 atoms): 68 to 351 s each on 16 vCPUs (AMD EPYC).", "r²SCAN+rVV10 single point of a slab in our DFT code (186 atoms): 337 s on 60 vCPUs (AMD EPYC).", "r²SCAN+rVV10 single point of a slab in our DFT code, 2 runs (90 to 96 atoms): 70 to 90 s each on 16 vCPUs (AMD EPYC)."]}